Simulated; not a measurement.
{"formula": "Ta6NiRh", "space_group": "Pm-3", "property": "plasma frequency and Fermi velocity", "method": {"name": "r²SCAN", "program": "The DFT code and BoltzTraP2 26.3.1", "known_error": "In our tests on 28 metals, its plasma frequencies missed the measured ones by 13% in the median and were mostly too high, most of all in the magnets Fe and FeSn, at 1.7 and 2.6 times the measured."}, "notes": ["BoltzTraP2 interpolated the bands from 1482 irreducible k-points. The sums over the Fermi surface are at 300 K, without spin–orbit coupling. The plasma frequency is Drude's, unscreened. All electrons are taken to have one mean free path λ, which isn't calculated. Correlations that make electrons heavier are left out."], "values": {"plasma_frequency_eV": 2.78, "rms_fermi_velocity_1e5_m_per_s": 2.71, "resistivity_times_mean_free_path_1e-16_ohm_m2": 20.3}, "structure": {"cell": {"a": 5.102}, "sites": [["Ta", "6f", 0.2495, 0, 0.5], ["Ni", "1a", 0, 0, 0], ["Rh", "1b", 0.5, 0.5, 0.5]], "relaxed_in": "r²SCAN", "starting_structure": "a guess, made by putting other elements into a structure that a learned potential had relaxed, and scaling its cell"}, "ground_state": {"method": "r²SCAN", "program": "dft", "energy_above_hull_meV_per_atom": 59, "magnetic_order": "none"}, "notes_on_the_results": {"notes": ["On their own k-mesh, these sums have 0.67 states per eV and atom at the Fermi level."]}, "run_times": {"this_property": ["r²SCAN single point with band energies, 2 runs (8 atoms, 432 k-points): 11 s (bands at 45 k-points) and 14 s (bands at 90 k-points) on 4 vCPUs.", "r²SCAN single point with band energies, 8 runs (8 atoms, 432 k-points): from 10 s (bands at 238 k-points) to 15 s (bands at 320 k-points) on 16 vCPUs (AMD EPYC), summing to 1.8 min.", "BoltzTraP2, band interpolation and Boltzmann transport, 5 runs (8 atoms): from 3 s (6 bands, 90 irreducible k-points) to 18 s (7 bands, 1,482 irreducible k-points) on 4 vCPUs (Intel Xeon), summing to 37 s.", "Together these used 33 vCPU-minutes."]}}